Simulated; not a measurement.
{"material": "Cmc2₁ K₂Se₃(110) on Pmn2₁ Cu₂MgSiSe₄(010)", "family": "junctions of semiconductors and insulators", "design": {"substrate": "Cu2MgSiSe4", "film": "K2Se3", "fit": 1}, "method": "One abrupt interface between two stoichiometric slabs in vacuum, at 0 K, with the film strained to the substrate. Indices are on the axes of each space group's standard setting. Each crystal was relaxed beforehand in r²SCAN+rVV10 in VASP. The learned potential PET-MAD ranked its faces and endings, and with D3 chose the arrangement, and but for magnetic metals and some other magnets set the film's thinning and inner displacements and each slab's far face, which DFT holds as they are. r²SCAN+rVV10 in our DFT code (PAW, 480 eV, dipole correction) relaxed up to 6 Å on each side of the interface, and the same atoms of each slab alone, for up to three pairs of endings. The values are those of the pair with the highest work of separation less the cost of its two cuts, which is the potential's less what the bare slabs gain in DFT. Band edges are those of the unstrained bulk crystals in HSE06, plus any spin–orbit shift from r²SCAN in VASP, lined up by the atoms' potentials in each slab's middle, and followed to the interface along any field there.", "check_against_measurements": {"summary": "The valence offsets were compared with published measurements on 103 pairs, whatever face was measured, and the conduction offsets on 40, many of them derived from measured gaps. They were 0.91 and 0.93 eV off (root mean square). Half of the valence offsets were within 0.38 eV, but 19 missed by over 1 eV, and the worst by 3.9 eV. Sorted afterwards, those with a face that is said to be made neutral by a partly filled plane, or with a warning of a field, did no better than predicting no change, and those with a gap of over 6 eV were about 1.2 eV off. The work and the dipole are unchecked. About a fifth of the library was added after this comparison: most of its magnets, ordered alloys and semimetals, every crystal of over 24 atoms, and those with Pr, Nd or a noble gas.", "properties": {"valence offset": {"bar": "missed, with a mean error in a change of 0.92 eV, against a bar of 0.35 and 1.76 for predicting no change", "least_change_taken_as_resolved": "0.95 eV"}, "conduction offset": {"bar": "missed, with a mean error in a change of 0.70 eV, against a bar of 0.35 and 1.42 for predicting no change", "least_change_taken_as_resolved": "0.95 eV"}}}, "warnings": ["Nothing tests how far the two crystals would react in time, or whether this interface could be grown. Other faces, endings or oxygen contents can give very different values."], "substrate": {"formula": "Cu2MgSiSe4", "space_group": "Pmn2_1", "lattice_lengths_A": [7.916, 6.763, 6.495], "face": "(010)", "cells_in_the_ending": 1, "outer_planes_before_relaxing": "Cu₂Se₂, MgSiSe at 1.1 Å, Se at 1.3 Å", "on_the_relaxed_bare_face": "each element's outermost atom lies at a depth of 0.0 Å for Se, 0.8 Å for Cu, 1.1 Å for Si and 1.3 Å for Mg", "hse06_gap_eV": 2.12, "r2scan_rvv10_gap_without_spin_orbit_coupling_eV": 1.35, "spin_orbit_coupling_included": true, "bare_ionisation_energy_eV": 5.67, "bare_electron_affinity_eV": 3.55}, "film": {"formula": "K2Se3", "space_group": "Cmc2_1", "lattice_lengths_A": [7.626, 10.361, 7.578], "face": "(110)", "cells_in_the_ending": 1, "outer_planes_before_relaxing": "KSe, Se at 1.3 Å, KSe at 2.0 Å", "on_the_relaxed_bare_face": "each element's outermost atom lies at a depth of 0.0 Å for Se and 0.2 Å for K", "note": "The lattice lengths are the unstrained crystal's, and the bare levels the strained film's.", "hse06_gap_eV": 1.48, "r2scan_rvv10_gap_without_spin_orbit_coupling_eV": 0.92, "spin_orbit_coupling_included": true, "bare_ionisation_energy_eV": 4.79, "bare_electron_affinity_eV": 3.31}, "fit": "1 cell of K₂Se₃(110) on 1 of Cu₂MgSiSe₄(010), with [1-10] along [001], in 51.4 Å² and 104 atoms; the film is strained by +4.5% and +1.0% in the plane and −1.3% along its normal", "values": {"valence_offset_eV": -0.17, "conduction_offset_eV": -0.8, "work_of_separation_J_per_m2": 0.4, "shortest_distance_across_A": 2.38, "interface_dipole_eV": -1.04, "alignment": "staggered (type II), with the lower conduction edge in K₂Se₃ and the higher valence edge in Cu₂MgSiSe₄"}, "standard_errors": {}, "definitions": {"valence_offset_eV": "The film's valence edge less the substrate's.", "conduction_offset_eV": "The film's conduction edge less the substrate's.", "work_of_separation_J_per_m2": "The energy to part the interface into two relaxed slabs, with the film still strained.", "shortest_distance_across_A": "The shortest distance between an atom of the substrate and one of the film.", "interface_dipole_eV": "How far joining raises the film's levels against the substrate's, from where a common vacuum level puts them."}, "search": ["the learned potential PET-MAD, with D3's dispersion, relaxed 32 placings, and has a work of separation of 0.41 J/m² for this one", "Cu₂MgSiSe₄ ends, before relaxing and in one cell of its face, in Cu₂Se₂, MgSiSe at 1.1 Å, Se at 1.3 Å", "K₂Se₃ ends, before relaxing and in one cell of its face, in KSe, Se at 1.3 Å, KSe at 2.0 Å"], "other_endings": [], "bonding": "shortest distance across 2.38 Å (Se–Cu, the film's atom first); contacts within 1.17 times their covalent radii and 0.7 Å of both atoms' shortest: Se–Cu 1.9 per nm² at 2.38 Å, K–Se 3.9 per nm² at 3.28–3.39 Å, K–Mg 1.9 per nm² at 3.93 Å", "structure": {"cell_A": [[6.495, 0.0, 0.0], [0.0, 7.916, 0.0], [0.0, 0.0, 64.0]], "symbols": "Se Se Cu Cu Se Si Mg Se Se Mg Si Se Cu Cu Se Se Se Se Cu Cu Se Si Mg Se Se Mg Si Se Cu Cu Se Se Se Se Cu Cu Se Si Mg Se Se Mg Si Se Cu Cu Se Se Se Se Cu Cu Se Si Mg Se Se Mg Si Se Cu Cu Se Se K Se Se K Se Se K Se Se K K Se Se K Se Se K Se Se K K Se Se K Se Se K Se Se K K Se Se K Se Se K Se Se K", "substrate_atoms": 64, "positions_from_the_learned_potential_A": [[0.75, 1.83, 6.73], [0.75, 6.09, 6.73], [2.92, 1.98, 7.55], [2.92, 5.93, 7.55], [4.2, 7.91, 7.7], [0.03, 0.0, 7.89], [0.15, 3.96, 8.07], [4.02, 3.96, 8.17], [0.71, 0.0, 10.1], [3.3, 7.92, 10.12], [3.3, 3.96, 10.35], [1.01, 3.96, 10.48], [6.49, 1.95, 11.29], [6.49, 5.96, 11.29], [4.1, 2.12, 11.43], [4.1, 5.8, 11.43], [0.86, 1.84, 13.56], [0.86, 6.08, 13.56], [3.24, 2.0, 13.7], [3.24, 5.91, 13.7], [4.26, 0.0, 14.55], [0.06, 0.0, 14.68], [0.08, 3.96, 14.84], [3.99, 3.96, 14.89], [0.74, 0.0, 16.87], [3.33, 0.0, 16.92], [3.3, 3.96, 17.08], [1.01, 3.96, 17.21], [6.49, 1.95, 18.06], [6.49, 5.96, 18.06], [4.1, 2.12, 18.19], [4.1, 5.8, 18.19], [0.86, 1.84, 20.33], [0.86, 6.08, 20.33], [3.24, 2.0, 20.46], [3.24, 5.91, 20.46], [4.26, 0.0, 21.32], [0.06, 0.0, 21.45], [0.08, 3.96, 21.6], [3.99, 3.96, 21.65], [0.74, 0.0, 23.63], [3.33, 0.0, 23.68], [3.3, 3.96, 23.84], [1.01, 3.96, 23.97], [6.49, 1.95, 24.82], [6.49, 5.96, 24.82], [4.1, 2.12, 24.96], [4.1, 5.8, 24.96], [0.86, 1.87, 27.09], [0.87, 6.05, 27.09], [3.24, 2.02, 27.24], [3.25, 5.87, 27.24], [4.29, 7.91, 27.98], [0.08, 0.0, 28.16], [0.07, 3.97, 28.45], [3.98, 3.94, 28.44], [0.79, 0.03, 30.33], [3.4, 0.02, 30.34], [3.29, 3.99, 30.64], [0.98, 4.09, 30.86], [6.3, 2.06, 30.97], [6.47, 6.15, 31.74], [4.09, 2.13, 31.74], [4.07, 5.83, 31.7], [4.01, 3.88, 57.03], [0.74, 3.25, 57.27], [1.91, 1.59, 56.05], [1.09, 5.85, 55.22], [4.28, 6.73, 55.25], [2.65, 2.73, 54.09], [5.85, 1.77, 54.11], [4.89, 5.34, 53.41], [6.46, 6.7, 52.21], [3.17, 0.03, 52.14], [1.77, 3.99, 51.13], [4.97, 2.75, 51.05], [0.03, 1.36, 49.9], [5.59, 5.72, 49.2], [2.28, 6.7, 49.14], [0.73, 2.73, 48.07], [3.92, 1.76, 48.0], [2.97, 5.32, 47.32], [4.53, 6.7, 46.15], [1.24, 0.03, 46.08], [6.33, 3.99, 45.06], [3.04, 2.75, 44.99], [4.6, 1.36, 43.83], [3.66, 5.72, 43.14], [0.35, 6.7, 43.07], [5.3, 2.73, 42.01], [1.99, 1.76, 41.94], [1.04, 5.32, 41.26], [2.6, 6.7, 40.09], [5.8, 0.03, 40.02], [4.41, 3.97, 39.03], [1.14, 2.71, 38.91], [2.73, 1.35, 37.73], [1.77, 5.66, 37.07], [4.98, 6.67, 37.07], [3.39, 2.77, 35.92], [0.1, 1.94, 35.78], [5.66, 5.4, 35.19], [0.48, 6.97, 33.92], [3.65, 7.83, 34.26]], "relaxed_positions_A": [[0.75, 1.83, 6.73], [0.75, 6.09, 6.73], [2.92, 1.98, 7.55], [2.92, 5.93, 7.55], [4.2, 7.91, 7.7], [0.03, 0.0, 7.89], [0.15, 3.96, 8.07], [4.02, 3.96, 8.17], [0.71, 0.0, 10.1], [3.3, 7.92, 10.12], [3.3, 3.96, 10.35], [1.01, 3.96, 10.48], [6.49, 1.95, 11.29], [6.49, 5.96, 11.29], [4.1, 2.12, 11.43], [4.1, 5.8, 11.43], [0.86, 1.84, 13.56], [0.86, 6.08, 13.56], [3.24, 2.0, 13.7], [3.24, 5.91, 13.7], [4.26, 0.0, 14.55], [0.06, 0.0, 14.68], [0.08, 3.96, 14.84], [3.99, 3.96, 14.89], [0.74, 0.0, 16.87], [3.33, 0.0, 16.92], [3.3, 3.96, 17.08], [1.01, 3.96, 17.21], [6.49, 1.95, 18.06], [6.49, 5.96, 18.06], [4.1, 2.12, 18.19], [4.1, 5.8, 18.19], [0.86, 1.84, 20.33], [0.86, 6.08, 20.33], [3.24, 2.0, 20.46], [3.24, 5.91, 20.46], [4.26, 0.0, 21.32], [0.06, 0.0, 21.45], [0.08, 3.96, 21.6], [3.99, 3.96, 21.65], [0.74, 0.0, 23.63], [3.33, 0.0, 23.68], [3.3, 3.96, 23.84], [1.01, 3.96, 23.97], [6.49, 1.95, 24.82], [6.49, 5.96, 24.82], [4.1, 2.12, 24.96], [4.1, 5.8, 24.96], [0.85, 1.88, 27.09], [0.86, 6.06, 27.09], [3.24, 2.02, 27.22], [3.25, 5.87, 27.23], [4.28, 7.91, 27.99], [0.07, 0.01, 28.16], [0.07, 3.98, 28.45], [3.97, 3.94, 28.45], [0.78, 0.02, 30.35], [3.39, 0.01, 30.35], [3.29, 3.98, 30.65], [0.98, 4.08, 30.87], [6.3, 2.06, 30.99], [6.46, 6.14, 31.75], [4.08, 2.12, 31.75], [4.07, 5.83, 31.71], [4.04, 3.88, 57.02], [0.77, 3.25, 57.26], [1.94, 1.59, 56.04], [1.12, 5.85, 55.21], [4.31, 6.73, 55.24], [2.68, 2.72, 54.08], [5.88, 1.77, 54.1], [4.92, 5.33, 53.4], [6.49, 6.69, 52.2], [3.2, 0.03, 52.13], [1.8, 3.98, 51.12], [5.0, 2.75, 51.04], [0.06, 1.36, 49.89], [5.61, 5.72, 49.19], [2.31, 6.7, 49.13], [0.76, 2.73, 48.06], [3.95, 1.76, 47.99], [3.0, 5.31, 47.31], [4.56, 6.69, 46.14], [1.27, 0.03, 46.07], [6.36, 3.98, 45.05], [3.07, 2.75, 44.98], [4.63, 1.36, 43.82], [3.68, 5.72, 43.13], [0.37, 6.7, 43.06], [5.33, 2.73, 42.0], [2.02, 1.76, 41.93], [1.07, 5.31, 41.25], [2.63, 6.69, 40.08], [5.83, 0.03, 40.01], [4.42, 3.96, 39.01], [1.14, 2.74, 38.9], [2.71, 1.36, 37.73], [1.78, 5.65, 37.06], [5.0, 6.68, 37.09], [3.39, 2.78, 35.93], [0.11, 1.93, 35.77], [5.63, 5.4, 35.21], [0.46, 6.95, 33.93], [3.64, 7.82, 34.27]], "largest_force_eV_per_A": 0.019}, "run_times": ["structure search with the learned potential PET-MAD and D3 (104 atoms): 174 s on 16 vCPUs (AMD EPYC).", "r²SCAN+rVV10 potentials and edges of a bulk crystal in our DFT code, 2 runs (10 to 16 atoms): 14 s each on 16 vCPUs (AMD EPYC).", "HSE06 band edges of a bulk crystal in our DFT code, 2 runs (10 to 16 atoms): 12 to 18 s each on 16 vCPUs (AMD EPYC, Intel Xeon).", "r²SCAN+rVV10 relaxation of a slab in our DFT code, 3 runs (40 to 104 atoms): 45 to 363 s each on 16 vCPUs (Intel Xeon).", "r²SCAN+rVV10 single point of a slab in our DFT code, 3 runs (40 to 104 atoms): 79 to 473 s each on 16 vCPUs (Intel Xeon)."]}